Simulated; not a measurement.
{"what": "One Ar atom of 25 eV hits fluorinated monoclinic HfO₂(-111), with 18.3 F per nm², at 55° from the normal, as an ion from a plasma would", "aimed_at": "point 1 of an evenly scattered sequence, travelling at 198° from the x axis", "series": "Other records change one of the energy, the projectile, the angle, the aim and the surface.", "method": "Born–Oppenheimer dynamics on r²SCAN forces from plane-wave PAW DFT in VASP, at a cutoff of 400 eV, with the PAW files F_GW_new, Hf_sv_GW, O_GW_new and Ar_GW, the Γ point, Gaussian smearing of 0.08 eV and no dipole correction. Our script moved the atoms by velocity Verlet, with a varying time step. The slab was relaxed in r²SCAN, to forces of 0.04 eV/Å, and starts at rest, with no thermal or zero-point motion. The Ar arrives as a neutral atom with 25 eV far from the surface, and stands for an ion that has been neutralised on its way in. The atoms at the slab's back are on weak springs, with friction and a mass of at least 16 daltons, so that they take up the shock as a deep solid would. Atoms over 4.6 Å to the side of the first contact have a weaker friction, which takes up what would have spread sideways, unless the projectile has touched them or they're off their sites. Spin-polarised states are tried as atoms come loose. They're also tried every 70 steps while a bond is broken. From 111 fs on, up to 32 more trials come every four steps while a recoil of B, C, N, O, S, Se, Mo or W that has been torn from its bonds has no moment, or has come back with a high spin (when a lower one is tried), and up to 20 of them every ten steps while a bond is broken and there's no spin. A torn recoil counts as loose. If a trial's state is lower, and the atom or group that gains the moment is loose, that gets the difference back as motion, having been pulled back by too high a state. Otherwise the difference is lost. Whatever comes clear of the slab is taken out of the cell, and its energy is corrected for the rest of its way by calculating it and the slab apart. The run ends 60 fs after the last atom had 1 eV or was on its way out, or at a limit of time or steps. It goes on for up to 510 fs after the hardest collision while a halogen, or a projectile heavier than He, is driven in and most of the energy is potential, since it may then rebound. If a bond has changed, an atom other than H is over 2 Å from its place, or the slab has gained or lost an atom, it's then relaxed with its back held, which is a sudden quench.", "surface": "The slab was cut from the bulk crystal, with 3 trilayers, of which the lowest is held. Some of the top layer's O were each exchanged for two F, at places that were sought with the learned potential PET-MAD and ranked in r²SCAN+rVV10. That layer is an oxyfluoride, with about a quarter of the F below the surface. Its back has the same ending, which is held too. The cell is Hf₃₆O₄₈F₄₈, over 131 Å², and 10.8 Å thick. Here only 45 atoms count as its back, and the rest are free.", "known_errors": "This is one trajectory, and no yield or mean. The first collision changes smoothly with the aim and the energy, but what leaves and what damage stays can change wholly with a shift of a few tenths of an Å, as a real surface's vibrations would bring. The surface is undamaged, where one under a plasma is soon disordered. The electrons stay in their ground state, so an ion's neutralisation energy and any heating of the electrons are left out. Along the part of its path that lies no more than 1 Å outside the slab, Lindhard and Scharff's formula puts the projectile's loss to them at 2.8 eV (11% of its energy), which is only a rough guide for so slow an atom, and ignores the slab's gap, which should lessen it. The usual cells' sizes and frictions were tested with the learned potential NEP89 and a ZBL repulsion, on 780 impacts of Ar at 25 to 75 eV on 13 surfaces, against cells of about 800 to 1,500 atoms, which for the amorphous ones were wider but no deeper. The projectile's fate was the same in 97%, and the energy that it kept differed by a mean 0.4% of the impact's. Where either cell lost an atom off its top, both lost as many in about 70%. The counts of broken bonds differed by 28% of their mean. This sort of impact hasn't been checked against measurements.", "depths": "Depths count down from the host's top, which is the highest atom of its own elements in the slab at rest, outside any loose molecule, and are negative above that. Bonds are judged by distance.", "first_atoms_near_the_line_of_flight_in_r²SCAN": [{"atom": "F", "depth_Å": -1.19, "off_the_line_by_Å": 1.61, "bonded_to": "1 Hf", "its_shortest_bond_Å": 1.89, "Bader_charge_e": -0.65}, {"atom": "F", "depth_Å": -0.33, "off_the_line_by_Å": 1.79, "bonded_to": "3 Hf", "its_shortest_bond_Å": 2.05, "Bader_charge_e": -0.75}, {"atom": "F", "depth_Å": -0.64, "off_the_line_by_Å": 0.6, "bonded_to": "2 Hf", "its_shortest_bond_Å": 2.01, "Bader_charge_e": -0.71}, {"atom": "Hf", "depth_Å": 0.98, "off_the_line_by_Å": 1.54, "bonded_to": "4 O and 4 F", "its_shortest_bond_Å": 2.01, "Bader_charge_e": 2.68}], "outcome_in_r²SCAN": "The Ar is reflected, and keeps 6.07 eV (24.3% of its energy). Nothing else leaves within 196 fs. Once relaxed, atoms of the slab that have moved by over 1 Å: none. The furthest move is 0.69 Å. Bonds between its remaining atoms that are broken: 1 Hf–F. New ones: none. That is only a rearrangement, within 0.2 eV of the untouched slab's energy.", "the_trajectory_in_r²SCAN": {"fs": 196, "steps": 108, "the_projectile's_greatest_depth_Å": -1.22, "its_closest_approaches_Å": {"F": 1.66, "Hf": 2.29, "O": 2.79}, "what_came_clear": [{"what": "Ar", "through": "the top", "clear_after_fs": 138, "kinetic_energy_far_away_eV": 6.07, "degrees_from_the_normal": 16, "turned_by_degrees": 116, "cost_of_the_rest_of_its_way_when_taken_out_eV": 0.03}], "greatest_kinetic_energy_of_one_of_the_slab's_atoms_eV": {"O": {"in_the_trajectory": 4.04, "from_a_head-on_collision_of_two_free_atoms": 20.42}, "Hf": {"in_the_trajectory": 1.17, "from_a_head-on_collision_of_two_free_atoms": 14.94}, "F": {"in_the_trajectory": 9.17, "from_a_head-on_collision_of_two_free_atoms": 21.84}}, "where_the_energy_is_at_the_end_eV": {"the_motion_of_all_that_left": 6.07, "the_motion_of_all_that_stayed": 8.27, "potential_energy": 7.58, "taken_up_by_friction": 3.49, "lost_by_the_total's_error": -0.41}, "some_steps": {"columns": ["fs", "the projectile's depth, Å", "its kinetic energy, eV", "its nearest atom, Å", "the slab's kinetic energy, eV", "the potential energy, eV"], "rows": [[1.2, -3.98, 25.02, "F 3.25", 0.0, -0.02], [7.1, -3.6, 24.99, "F 2.88", 0.0, 0.02], [13.0, -3.23, 24.91, "F 2.63", 0.0, 0.1], [18.9, -2.87, 24.83, "F 2.54", 0.01, 0.16], [24.9, -2.5, 24.66, "F 2.59", 0.04, 0.31], [30.8, -2.15, 23.37, "F 2.14", 0.11, 1.52], [36.9, -1.83, 20.0, "F 1.89", 0.89, 4.14], [43.4, -1.55, 17.08, "F 1.98", 3.07, 4.88], [53.5, -1.28, 8.34, "F 1.66", 7.34, 9.37], [83.9, -1.51, 2.47, "F 2.40", 9.14, 12.86], [113.8, -2.57, 5.85, "F 2.63", 8.01, 9.98], [137.8, -3.82, 6.1, "F 3.65", 8.86, 8.32], [178.0, null, null, null, 7.9, 8.39]]}}, "the_hardest_collision": {"about": "The step with the greatest force on the projectile, before anything had left. Its potential energy counts from the slab at rest and the projectile far away, and is a single point in each method on r²SCAN's structures.", "fs": 53.5, "depth_Å": -1.28, "nearest_atom": "F", "distance_Å": 1.66, "r²SCAN_force_eV_per_Å": 20.6, "the_projectile's_kinetic_energy_eV": 8.34, "potential_energy_eV": {"r²SCAN": 9.37, "r²SCAN+rVV10": 9.13, "PBEsol": 8.83, "RPBE": 10.44}, "the_methods'_spread": "1.61 eV, which is 6% of the impact's energy"}, "afterwards": {"about": "The slab was relaxed in r²SCAN to forces of 0.06 eV/Å, which can leave a few tenths of an eV of strain. The lasting energy is that of this slab, and of each atom or group that was taken out, relaxed and at rest, over the untouched slab's and the free projectile's. The other methods' are single points on r²SCAN's structures.", "lasting_energy_eV (negative is downhill)": {"r²SCAN": -0.02, "r²SCAN+rVV10": 0.02, "PBEsol": 0.0, "RPBE": -0.19}, "methods_on_its_sign": "too near zero to tell"}, "starting_structure": {"about": "36 atoms at and beneath the first contact, relaxed in r²SCAN. All places are in Cartesian Å, with x and y from the aim, and z from the host's top. The line of flight crosses x = y = 0 at z = 3.78.", "cell": [[11.87, 0.0, 0.0], [-4.945, 11.033, 0.0], [0.0, 0.0, 24.8]], "r²SCAN_gap_on_these_k-points_eV": 5.22, "atoms": ["F -0.35 3.53 1.78", "F -1.01 -3.82 1.78", "F -3.76 0.47 1.19", "F 1.84 -3.21 1.19", "F 0.22 -1.12 0.96", "F -2.80 3.07 0.89", "F 2.80 -0.61 0.89", "F -3.46 -4.29 0.89", "F 1.07 1.84 0.64", "F -5.19 -1.84 0.64", "F -2.29 -2.15 0.33", "Hf -0.69 3.01 0.00", "Hf -1.35 -4.34 0.00", "O -1.52 1.18 -0.09", "Hf -3.61 1.62 -0.29", "Hf 1.99 -2.06 -0.30", "Hf -1.10 -0.69 -0.48", "F -5.64 0.92 -0.72", "F -0.04 -2.76 -0.73", "Hf -4.06 -2.20 -0.98", "Hf 2.21 1.47 -0.98", "F 0.90 -0.24 -1.08", "O -3.17 -0.35 -1.21", "O -2.91 -3.94 -1.43", "O -2.25 3.42 -1.43", "O 0.46 2.26 -1.71", "O -5.81 -1.42 -1.71", "O -1.10 -1.10 -2.42", "O -3.90 1.61 -2.73", "O 1.71 -2.06 -2.73", "O -3.77 -2.12 -3.07", "Hf -2.79 -0.16 -3.35", "O -1.51 1.39 -3.54", "Hf 0.44 2.02 -3.77", "Hf -0.03 -2.00 -3.97", "O 0.94 -0.04 -4.25"]}, "run_times": ["r²SCAN relaxation in VASP (132 atoms): 1,731 s on 32 vCPUs (AMD EPYC).", "single points of a free atom or molecule in VASP, in several spin states (r²SCAN) (1 atoms): 32 s on 16 vCPUs (AMD EPYC).", "a leg of a r²SCAN trajectory in VASP, 2 runs (133 atoms): 6,948 to 7,297 s each on 32 vCPUs (Intel Xeon).", "single points in VASP (r²SCAN, r²SCAN+rVV10, PBEsol, RPBE), 3 runs (132 to 133 atoms): 383 to 772 s each on 32 vCPUs (AMD EPYC).", "single points of a free atom or molecule in VASP, in several spin states (r²SCAN, r²SCAN+rVV10, PBEsol, RPBE) (1 atoms): 54 s on 16 vCPUs (AMD EPYC).", "r²SCAN relaxation in VASP, after an impact (132 atoms): 3,644 s on 32 vCPUs (AMD EPYC).", "r²SCAN single point in VASP, with Bader's charges by critic2 (132 atoms): 262 s on 32 vCPUs (AMD EPYC)."]}